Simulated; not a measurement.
{"material": "P4₁2₁2 SiO₂(101) on Fm-3m Ar(111)", "family": "junctions of semiconductors and insulators", "design": {"substrate": "Ar", "film": "SiO2 P4_12_12", "fit": 1}, "method": "One abrupt interface between two stoichiometric slabs in vacuum, at 0 K, with the film strained to the substrate. Indices are on the axes of each space group's standard setting. Each crystal was relaxed beforehand in r²SCAN+rVV10 in VASP. The learned potential PET-MAD ranked its faces and endings, and with D3 chose the arrangement, and but for magnetic metals and some other magnets set the film's thinning and inner displacements and each slab's far face, which DFT holds as they are. r²SCAN+rVV10 in our DFT code (PAW, 480 eV, dipole correction) relaxed up to 6 Å on each side of the interface, and the same atoms of each slab alone, for up to three pairs of endings. The values are those of the pair with the highest work of separation less the cost of its two cuts, which is the potential's less what the bare slabs gain in DFT. Band edges are those of the unstrained bulk crystals in HSE06, plus any spin–orbit shift from r²SCAN in VASP, lined up by the atoms' potentials in each slab's middle, and followed to the interface along any field there.", "check_against_measurements": {"summary": "The valence offsets were compared with published measurements on 103 pairs, whatever face was measured, and the conduction offsets on 40, many of them derived from measured gaps. They were 0.91 and 0.93 eV off (root mean square). Half of the valence offsets were within 0.38 eV, but 19 missed by over 1 eV, and the worst by 3.9 eV. Sorted afterwards, those with a face that is said to be made neutral by a partly filled plane, or with a warning of a field, did no better than predicting no change, and those with a gap of over 6 eV were about 1.2 eV off. The work and the dipole are unchecked. About a fifth of the library was added after this comparison: most of its magnets, ordered alloys and semimetals, every crystal of over 24 atoms, and those with Pr, Nd or a noble gas.", "properties": {"valence offset": {"bar": "missed, with a mean error in a change of 0.92 eV, against a bar of 0.35 and 1.76 for predicting no change", "least_change_taken_as_resolved": "0.95 eV"}, "conduction offset": {"bar": "missed, with a mean error in a change of 0.70 eV, against a bar of 0.35 and 1.42 for predicting no change", "least_change_taken_as_resolved": "0.95 eV"}}}, "known_limit": "Our DFT code often warns that a k-mesh, which is shifted off Γ, lacks the crystal's symmetry. For 107 bulk crystals with that warning, the HSE06 gaps were within 0.1 eV of VASP's. Its effect on the slabs is untested.", "warnings": ["Nothing tests how far the two crystals would react in time, or whether this interface could be grown. Other faces, endings or oxygen contents can give very different values."], "caution": "Some of these results are doubtful; see the notes after them.", "substrate": {"formula": "Ar", "space_group": "Fm-3m", "lattice_lengths_A": [5.176, 5.176, 5.176], "face": "(111)", "cells_in_the_ending": 1, "outer_planes_before_relaxing": "Ar, Ar at 3.0 Å", "hse06_gap_eV": 10.41, "r2scan_rvv10_gap_without_spin_orbit_coupling_eV": 9.53, "spin_orbit_coupling_included": false, "bare_ionisation_energy_eV": 10.9, "bare_electron_affinity_eV": 0.49}, "film": {"formula": "SiO2", "space_group": "P4_12_12", "lattice_lengths_A": [4.954, 4.954, 6.855], "face": "(101)", "cells_in_the_ending": 1, "outer_planes_before_relaxing": "O, SiO at 1.5 Å, SiO₂ at 2.0 Å, SiO₂ at 2.5 Å", "on_the_relaxed_bare_face": "each element's outermost atom lies at a depth of 0.0 Å for O and 1.1 Å for Si", "note": "The lattice lengths are the unstrained crystal's, and the bare levels the strained film's.", "hse06_gap_eV": 7.56, "r2scan_rvv10_gap_without_spin_orbit_coupling_eV": 6.27, "spin_orbit_coupling_included": false, "bare_ionisation_energy_eV": 11.43, "bare_electron_affinity_eV": 3.87}, "fit": "2 cells of SiO₂(101) on 7 of Ar(111), with [1-1-1] along [2-31], in 81.2 Å² and 169 atoms; the film is strained by −0.8% and −2.2% in the plane and −0.1% along its normal", "values": {"valence_offset_eV": 0.3, "conduction_offset_eV": -2.56, "work_of_separation_J_per_m2": 0.21, "shortest_distance_across_A": 2.29, "interface_dipole_eV": 0.83, "alignment": "straddling (type I), with the lower conduction edge in SiO₂ and the higher valence edge in SiO₂"}, "standard_errors": {}, "definitions": {"valence_offset_eV": "The film's valence edge less the substrate's.", "conduction_offset_eV": "The film's conduction edge less the substrate's.", "work_of_separation_J_per_m2": "The energy to part the interface into two relaxed slabs, with the film still strained.", "shortest_distance_across_A": "The shortest distance between an atom of the substrate and one of the film.", "interface_dipole_eV": "How far joining raises the film's levels against the substrate's, from where a common vacuum level puts them."}, "search": ["the learned potential PET-MAD, with D3's dispersion, relaxed 32 placings, and has a work of separation of 0.17 J/m² for this one", "SiO₂ ends, before relaxing and in one cell of its face, in O, SiO at 1.5 Å, SiO₂ at 2.0 Å, SiO₂ at 2.5 Å", "SiO₂ is chiral, and the search may have laid it in either hand"], "other_endings": [], "bonding": "shortest distance across 2.29 Å (Si–Ar, the film's atom first); contacts within 1.17 times their covalent radii and 0.7 Å of both atoms' shortest: Si–Ar 1.2 per nm² at 2.29 Å", "structure": {"cell_A": [[-1.83, 9.51, 0.0], [-7.321, -6.34, 0.0], [0.0, 0.0, 56.0]], "symbols": "Ar Ar Ar Ar Ar Ar Ar Ar Ar Ar Ar Ar Ar Ar Ar Ar Ar Ar Ar Ar Ar Ar Ar Ar Ar Ar Ar Ar Ar Ar Ar Ar Ar Ar Ar Ar Ar Ar Ar Ar Ar Ar Ar Ar Ar Ar Ar Ar Ar O Si O O Si O O Si O O Si O O Si O O Si O O Si O O Si O O Si O O Si O O Si O O Si O O Si O O Si O O Si O O Si O O Si O O Si O O Si O O Si O O Si O O Si O O Si O O Si O O Si O O Si O O Si O O Si O O Si O O Si O O Si O O Si O O Si O O Si O O Si O O Si O O Si O O Si O O Si O O Si O", "substrate_atoms": 49, "positions_from_the_learned_potential_A": [[-5.52, -3.18, 7.5], [-3.7, -2.13, 10.59], [-5.49, -1.06, 13.73], [-5.49, -3.17, 16.72], [-3.66, -2.11, 19.7], [-5.53, -1.0, 22.95], [-5.46, -2.92, 27.11], [-7.35, -0.01, 7.5], [-5.53, 1.04, 10.59], [-7.32, 2.11, 13.73], [-7.32, 0.0, 16.72], [-5.49, 1.06, 19.7], [-7.13, 2.2, 22.73], [-7.71, -0.03, 27.11], [-3.69, -0.01, 7.5], [-1.87, 1.04, 10.59], [-3.66, 2.11, 13.73], [-3.66, 0.0, 16.72], [-1.83, 1.06, 19.7], [-3.53, 2.24, 22.79], [-4.3, 0.45, 26.22], [-5.52, 3.16, 7.5], [-3.7, 4.21, 10.59], [-5.49, 5.28, 13.73], [-5.49, 3.17, 16.72], [-3.66, 4.23, 19.7], [-5.42, 5.51, 22.66], [-4.87, 4.16, 25.79], [-0.03, -0.01, 7.5], [-7.36, 4.21, 10.59], [-7.32, -4.23, 13.73], [0.0, 0.0, 16.72], [-7.32, 4.23, 19.7], [-7.2, -4.25, 22.76], [-8.41, 3.32, 25.87], [-1.86, 3.16, 7.5], [-7.36, -2.13, 10.59], [-1.83, 5.28, 13.73], [-1.83, 3.17, 16.72], [-7.32, -2.11, 19.7], [-1.84, 5.65, 23.08], [-1.48, 3.2, 25.73], [-3.69, 6.33, 7.5], [-1.87, 7.38, 10.59], [-1.83, -1.06, 13.73], [-3.66, 6.34, 16.72], [-1.83, 7.4, 19.7], [-1.98, -0.92, 23.81], [-3.7, 7.29, 27.17], [-2.6, 5.39, 48.5], [-2.63, 4.4, 47.32], [-3.5, 2.95, 47.41], [-5.75, 5.38, 46.81], [-2.53, -0.49, 46.5], [-8.41, 1.95, 46.61], [-1.23, 0.36, 46.61], [-6.92, -5.94, 46.37], [-3.26, 5.1, 45.93], [-2.51, -1.98, 46.1], [-4.63, 5.89, 45.81], [-3.87, 2.31, 44.83], [-5.17, 5.84, 44.31], [-8.4, 3.36, 43.3], [-1.94, 8.33, 43.3], [-2.3, 1.47, 42.88], [-3.58, -3.1, 42.84], [-2.15, 5.76, 42.76], [-4.17, 7.31, 42.36], [-2.56, 7.24, 42.28], [-4.38, 2.86, 42.24], [-5.6, 5.16, 41.84], [-5.77, 3.56, 41.82], [-2.06, 7.57, 40.79], [-6.16, 3.12, 40.32], [-2.02, 6.98, 39.29], [-2.88, 5.62, 39.27], [-3.24, -1.25, 38.87], [-6.35, 3.69, 38.83], [-3.09, 3.04, 38.75], [-5.11, 4.6, 38.35], [-3.5, 4.52, 38.27], [-2.58, 8.06, 38.23], [-1.97, 0.86, 37.83], [-2.13, -0.75, 37.81], [-3.0, 4.85, 36.78], [-2.53, -1.19, 36.31], [-2.96, 4.26, 35.28], [-3.82, 2.9, 35.26], [-6.01, 5.54, 34.86], [-2.72, -0.61, 34.82], [-8.61, 1.9, 34.74], [-1.48, 0.29, 34.34], [-7.19, -6.12, 34.26], [-3.52, 5.35, 34.22], [-2.9, -1.86, 33.8], [-4.91, 6.05, 33.8], [-8.49, 3.68, 32.78], [-5.29, 5.65, 32.28], [-8.09, 3.3, 31.27], [-8.84, 1.8, 31.0], [-1.95, 1.49, 31.16], [-5.31, 6.11, 30.74], [-2.01, 5.52, 30.5], [-4.03, 7.17, 30.54], [-2.48, 7.01, 30.61], [-4.05, 2.87, 30.31], [-5.38, 4.96, 29.69], [-5.57, 3.28, 29.78], [-1.66, 0.93, 28.55], [-5.34, -2.54, 48.5], [-5.38, -3.53, 47.32], [-6.25, -4.97, 47.41], [-1.18, 3.79, 46.81], [-7.1, 1.09, 46.5], [-3.83, 0.37, 46.61], [-5.8, 1.95, 46.61], [-4.17, 1.98, 46.37], [-6.0, -2.83, 45.93], [-7.08, -0.39, 46.1], [-7.38, -2.03, 45.81], [-6.61, -5.61, 44.83], [-7.92, -2.08, 44.31], [-3.82, 1.78, 43.3], [-4.68, 0.41, 43.3], [-6.87, 3.05, 42.88], [-8.16, -1.52, 42.84], [-4.89, -2.17, 42.76], [-6.91, -0.61, 42.36], [-5.31, -0.69, 42.28], [-7.12, -5.07, 42.24], [-1.03, 3.58, 41.84], [-1.19, 1.97, 41.82], [-4.8, -0.36, 40.79], [-1.59, 1.53, 40.32], [-4.76, -0.94, 39.29], [-5.63, -2.3, 39.27], [-7.82, 0.33, 38.87], [-1.78, 2.1, 38.83], [-5.83, -4.89, 38.75], [-7.86, -3.33, 38.35], [-6.25, -3.4, 38.27], [-5.32, 0.14, 38.23], [-6.54, 2.44, 37.83], [-6.71, 0.84, 37.81], [-5.74, -3.07, 36.78], [-7.1, 0.4, 36.31], [-5.71, -3.66, 35.28], [-6.57, -5.02, 35.26], [-1.44, 3.95, 34.86], [-7.3, 0.97, 34.82], [-4.03, 0.32, 34.74], [-6.05, 1.88, 34.34], [-4.45, 1.8, 34.26], [-6.26, -2.58, 34.22], [-7.48, -0.27, 33.8], [-7.65, -1.88, 33.8], [-3.9, 2.09, 32.79], [-8.01, -2.28, 32.27], [-3.51, 1.74, 31.28], [-4.33, 0.29, 30.96], [-6.52, 3.1, 31.16], [-8.06, -1.84, 30.72], [-4.74, -2.35, 30.52], [-6.8, -0.76, 30.47], [-5.24, -0.88, 30.58], [-6.84, -5.15, 30.25], [-0.79, 3.33, 29.68], [-1.04, 1.66, 29.75], [-6.11, 2.49, 28.58]], "relaxed_positions_A": [[-5.52, -3.18, 7.5], [-3.7, -2.13, 10.59], [-5.49, -1.06, 13.73], [-5.49, -3.17, 16.72], [-3.66, -2.11, 19.7], [-5.48, -1.0, 22.98], [-5.24, -2.99, 27.2], [-7.35, -0.01, 7.5], [-5.53, 1.04, 10.59], [-7.32, 2.11, 13.73], [-7.32, 0.0, 16.72], [-5.49, 1.06, 19.7], [-7.28, 2.15, 22.73], [-7.22, -0.29, 26.91], [-3.69, -0.01, 7.5], [-1.87, 1.04, 10.59], [-3.66, 2.11, 13.73], [-3.66, 0.0, 16.72], [-1.83, 1.06, 19.7], [-3.64, 2.17, 22.91], [-3.95, 0.49, 26.31], [-5.52, 3.16, 7.5], [-3.7, 4.21, 10.59], [-5.49, 5.28, 13.73], [-5.49, 3.17, 16.72], [-3.66, 4.23, 19.7], [-5.48, 5.37, 22.72], [-4.65, 4.24, 26.06], [-0.03, -0.01, 7.5], [-7.36, 4.21, 10.59], [-7.32, -4.23, 13.73], [0.0, 0.0, 16.72], [-7.32, 4.23, 19.7], [-7.3, -4.22, 22.71], [-8.23, 3.42, 25.89], [-1.86, 3.16, 7.5], [-7.36, -2.13, 10.59], [-1.83, 5.28, 13.73], [-1.83, 3.17, 16.72], [-7.32, -2.11, 19.7], [-1.84, 5.36, 22.96], [-1.39, 2.99, 25.9], [-3.69, 6.33, 7.5], [-1.87, 7.38, 10.59], [-1.83, -1.06, 13.73], [-3.66, 6.34, 16.72], [-1.83, 7.4, 19.7], [-1.79, -0.97, 23.66], [-2.43, 7.71, 28.02], [-2.72, 5.39, 48.36], [-2.75, 4.4, 47.18], [-3.62, 2.95, 47.27], [-5.87, 5.38, 46.67], [-2.65, -0.49, 46.36], [-8.53, 1.96, 46.47], [-1.35, 0.37, 46.47], [-7.04, -5.94, 46.23], [-3.38, 5.1, 45.79], [-2.63, -1.98, 45.96], [-4.75, 5.89, 45.68], [-3.99, 2.32, 44.69], [-5.29, 5.84, 44.17], [-8.52, 3.36, 43.16], [-2.06, 8.34, 43.16], [-2.42, 1.47, 42.74], [-3.7, -3.1, 42.7], [-2.27, 5.76, 42.62], [-4.29, 7.32, 42.22], [-2.68, 7.24, 42.14], [-4.5, 2.86, 42.1], [-5.72, 5.16, 41.7], [-5.89, 3.56, 41.68], [-2.18, 7.57, 40.65], [-6.28, 3.12, 40.18], [-2.14, 6.98, 39.15], [-3.0, 5.62, 39.13], [-3.36, -1.25, 38.73], [-6.48, 3.69, 38.69], [-3.21, 3.04, 38.61], [-5.23, 4.6, 38.21], [-3.62, 4.52, 38.13], [-2.7, 8.07, 38.09], [-2.09, 0.86, 37.69], [-2.25, -0.74, 37.67], [-3.12, 4.85, 36.64], [-2.65, -1.18, 36.17], [-3.08, 4.27, 35.14], [-3.94, 2.91, 35.12], [-6.13, 5.54, 34.72], [-2.84, -0.61, 34.68], [-8.73, 1.91, 34.6], [-1.6, 0.3, 34.2], [-7.31, -6.12, 34.12], [-3.64, 5.35, 34.08], [-3.04, -1.86, 33.67], [-5.03, 6.05, 33.66], [-8.58, 3.69, 32.66], [-5.4, 5.63, 32.15], [-8.19, 3.29, 31.15], [-9.0, 1.86, 30.88], [-2.02, 1.56, 31.06], [-5.39, 6.08, 30.6], [-2.04, 5.61, 30.24], [-4.13, 7.12, 30.37], [-2.56, 7.09, 30.22], [-4.19, 2.79, 30.13], [-5.47, 4.9, 29.57], [-5.71, 3.22, 29.65], [-1.67, 0.87, 28.51], [-5.46, -2.54, 48.36], [-5.5, -3.52, 47.18], [-6.37, -4.97, 47.27], [-1.3, 3.8, 46.67], [-7.22, 1.1, 46.36], [-3.95, 0.37, 46.47], [-5.92, 1.95, 46.47], [-4.29, 1.99, 46.23], [-6.12, -2.82, 45.79], [-7.2, -0.39, 45.96], [-7.5, -2.03, 45.68], [-6.73, -5.61, 44.69], [-8.04, -2.08, 44.17], [-3.94, 1.78, 43.16], [-4.8, 0.41, 43.16], [-6.99, 3.06, 42.74], [-8.28, -1.51, 42.7], [-5.01, -2.17, 42.62], [-7.03, -0.61, 42.22], [-5.43, -0.68, 42.14], [-7.24, -5.06, 42.1], [-1.15, 3.58, 41.7], [-1.31, 1.98, 41.68], [-4.92, -0.35, 40.65], [-1.71, 1.53, 40.18], [-4.88, -0.94, 39.15], [-5.75, -2.3, 39.13], [-7.94, 0.34, 38.73], [-1.9, 2.11, 38.69], [-5.95, -4.88, 38.61], [-7.98, -3.33, 38.21], [-6.37, -3.4, 38.13], [-5.44, 0.14, 38.09], [-6.66, 2.45, 37.69], [-6.83, 0.84, 37.67], [-5.86, -3.07, 36.64], [-7.22, 0.4, 36.17], [-5.83, -3.66, 35.14], [-6.69, -5.02, 35.12], [-1.56, 3.96, 34.72], [-7.42, 0.97, 34.68], [-4.15, 0.32, 34.6], [-6.17, 1.88, 34.2], [-4.57, 1.81, 34.12], [-6.38, -2.57, 34.08], [-7.59, -0.27, 33.67], [-7.78, -1.88, 33.65], [-4.02, 2.09, 32.65], [-8.16, -2.22, 32.12], [-3.6, 1.72, 31.14], [-4.34, 0.23, 30.85], [-6.61, 3.07, 31.07], [-8.15, -1.78, 30.56], [-4.83, -2.39, 30.39], [-6.84, -0.76, 30.37], [-5.29, -0.91, 30.46], [-6.88, -5.08, 30.18], [-0.87, 3.36, 29.55], [-1.08, 1.69, 29.66], [-6.35, 2.45, 28.48]], "largest_force_eV_per_A": 0.068}, "notes_on_the_results": {"warnings": ["Alone, the slab of SiO₂ has states deep in its gap, as a face that isn't fully reconstructed does. Its bare levels, the dipole and the work may therefore be far from a real surface's, and so may the line-up where the crystals hardly bond.", "The joined cell has rearranged, moving an atom of Ar in Ar by 3.0 Å, and another search could end elsewhere."]}, "run_times": ["structure search with the learned potential PET-MAD and D3 (169 atoms): 701 s on 16 vCPUs (AMD EPYC).", "r²SCAN+rVV10 potentials and edges of a bulk crystal in our DFT code, 2 runs (1 to 12 atoms): 4 to 9 s each on 16 vCPUs (AMD EPYC, Intel Xeon).", "HSE06 band edges of a bulk crystal in our DFT code, 2 runs (1 to 12 atoms): 5 to 8 s each on 16 vCPUs (AMD EPYC).", "r²SCAN+rVV10 relaxation of a slab in our DFT code, 3 runs (49 to 169 atoms): 41 to 473 s each on 16 vCPUs (AMD EPYC, Intel Xeon).", "r²SCAN+rVV10 single point of a slab in our DFT code, 3 runs (49 to 169 atoms): 62 to 281 s each on 16 vCPUs (Intel Xeon)."]}